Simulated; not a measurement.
{"material": "I4/mmm Cs₂HgO₂(001) on I4/mmm Ba₄Sb₂O(001)", "family": "junctions of semiconductors and insulators", "design": {"substrate": "Ba4Sb2O", "film": "Cs2HgO2", "fit": 1}, "method": "One abrupt interface between two stoichiometric slabs in vacuum, at 0 K, with the film strained to the substrate. Indices are on the axes of each space group's standard setting. Each crystal was relaxed beforehand in r²SCAN+rVV10 in VASP. The learned potential PET-MAD ranked its faces and endings, and with D3 chose the arrangement, and but for magnetic metals and some other magnets set the film's thinning and inner displacements and each slab's far face, which DFT holds as they are. r²SCAN+rVV10 in our DFT code (PAW, 480 eV, dipole correction) relaxed up to 6 Å on each side of the interface, and the same atoms of each slab alone, for up to three pairs of endings. The values are those of the pair with the highest work of separation less the cost of its two cuts, which is the potential's less what the bare slabs gain in DFT. Band edges are those of the unstrained bulk crystals in HSE06, plus any spin–orbit shift from r²SCAN in VASP, lined up by the atoms' potentials in each slab's middle, and followed to the interface along any field there.", "check_against_measurements": {"summary": "The valence offsets were compared with published measurements on 103 pairs, whatever face was measured, and the conduction offsets on 40, many of them derived from measured gaps. They were 0.91 and 0.93 eV off (root mean square). Half of the valence offsets were within 0.38 eV, but 19 missed by over 1 eV, and the worst by 3.9 eV. Sorted afterwards, those with a face that is said to be made neutral by a partly filled plane, or with a warning of a field, did no better than predicting no change, and those with a gap of over 6 eV were about 1.2 eV off. The work and the dipole are unchecked. About a fifth of the library was added after this comparison: most of its magnets, ordered alloys and semimetals, every crystal of over 24 atoms, and those with Pr, Nd or a noble gas.", "properties": {"valence offset": {"bar": "missed, with a mean error in a change of 0.92 eV, against a bar of 0.35 and 1.76 for predicting no change", "least_change_taken_as_resolved": "0.95 eV"}, "conduction offset": {"bar": "missed, with a mean error in a change of 0.70 eV, against a bar of 0.35 and 1.42 for predicting no change", "least_change_taken_as_resolved": "0.95 eV"}}}, "known_limit": "Our DFT code often warns that a k-mesh, which is shifted off Γ, lacks the crystal's symmetry. For 107 bulk crystals with that warning, the HSE06 gaps were within 0.1 eV of VASP's. Its effect on the slabs is untested.", "warnings": ["Nothing tests how far the two crystals would react in time, or whether this interface could be grown. Other faces, endings or oxygen contents can give very different values."], "caution": "Some of these results are doubtful; see the notes after them.", "substrate": {"formula": "Ba4Sb2O", "space_group": "I4/mmm", "lattice_lengths_A": [5.251, 5.251, 18.231], "face": "(001)", "cells_in_the_ending": 1, "outer_planes_before_relaxing": "Ba, Sb at 0.6 Å", "on_the_relaxed_bare_face": "each element's outermost atom lies at a depth of 0.0 Å for Ba, 0.5 Å for Sb and 2.6 Å for O", "hse06_gap_eV": 0.96, "r2scan_rvv10_gap_without_spin_orbit_coupling_eV": 0.91, "spin_orbit_coupling_included": true, "bare_ionisation_energy_eV": 3.45, "bare_electron_affinity_eV": 2.49}, "film": {"formula": "Cs2HgO2", "space_group": "I4/mmm", "lattice_lengths_A": [4.358, 4.358, 14.579], "face": "(001)", "cells_in_the_ending": 1, "outer_planes_before_relaxing": "Cs, O at 0.4 Å, Hg at 2.4 Å", "on_the_relaxed_bare_face": "each element's outermost atom lies at a depth of 0.0 Å for Cs, 0.7 Å for O and 2.6 Å for Hg", "note": "The lattice lengths are the unstrained crystal's, and the bare levels the strained film's.", "hse06_gap_eV": 3.41, "r2scan_rvv10_gap_without_spin_orbit_coupling_eV": 2.44, "spin_orbit_coupling_included": true, "bare_ionisation_energy_eV": 3.14, "bare_electron_affinity_eV": -0.27}, "fit": "8 cells of Cs₂HgO₂(001) on 5 of Ba₄Sb₂O(001), with [110] along [2-10], in 137.9 Å² and 225 atoms; the film is strained by −4.7% and −4.7% in the plane and +4.5% along its normal", "values": {"valence_offset_eV": -1.86, "conduction_offset_eV": 0.6, "work_of_separation_J_per_m2": 0.34, "shortest_distance_across_A": 2.47, "interface_dipole_eV": -2.16, "alignment": "straddling (type I), with the lower conduction edge in Ba₄Sb₂O and the higher valence edge in Ba₄Sb₂O"}, "standard_errors": {}, "definitions": {"valence_offset_eV": "The film's valence edge less the substrate's.", "conduction_offset_eV": "The film's conduction edge less the substrate's.", "work_of_separation_J_per_m2": "The energy to part the interface into two relaxed slabs, with the film still strained.", "shortest_distance_across_A": "The shortest distance between an atom of the substrate and one of the film.", "interface_dipole_eV": "How far joining raises the film's levels against the substrate's, from where a common vacuum level puts them."}, "search": ["the learned potential PET-MAD, with D3's dispersion, relaxed 32 placings, and has a work of separation of 0.29 J/m² for this one", "Ba₄Sb₂O ends, before relaxing and in one cell of its face, in Ba, Sb at 0.6 Å", "Cs₂HgO₂ ends, before relaxing and in one cell of its face, in Cs, O at 0.4 Å, Hg at 2.4 Å"], "other_endings": [], "bonding": "shortest distance across 2.47 Å (O–Ba, the film's atom first); contacts within 1.17 times their covalent radii and 0.7 Å of both atoms' shortest: O–Ba 1.5 per nm² at 2.47–2.48 Å, Cs–Ba 3.6 per nm² at 3.74–4.43 Å, Cs–Sb 4.4 per nm² at 3.80–4.19 Å", "structure": {"cell_A": [[5.251, 10.503, 0.0], [-10.503, 5.251, 0.0], [0.0, 0.0, 61.44]], "symbols": "Ba Sb Ba Ba O Sb Ba Ba Sb Ba Ba O Sb Ba Ba Sb Ba Ba O Sb Ba Ba Sb Ba Ba O Sb Ba Ba Sb Ba Ba O Sb Ba Ba Sb Ba Ba O Sb Ba Ba Sb Ba Ba O Sb Ba Ba Sb Ba Ba O Sb Ba Ba Sb Ba Ba O Sb Ba Ba Sb Ba Ba O Sb Ba Ba Sb Ba Ba O Sb Ba Ba Sb Ba Ba O Sb Ba Ba Sb Ba Ba O Sb Ba Ba Sb Ba Ba O Sb Ba Ba Sb Ba Ba O Sb Ba Cs O Hg O Cs Cs O Hg O Cs Cs O Hg O Cs Cs O Hg O Cs Cs O Hg O Cs Cs O Hg O Cs Cs O Hg O Cs Cs O Hg O Cs Cs O Hg O Cs Cs O Hg O Cs Cs O Hg O Cs Cs O Hg O Cs Cs O Hg O Cs Cs O Hg O Cs Cs O Hg O Cs Cs O Hg O Cs Cs O Hg O Cs Cs O Hg O Cs Cs O Hg O Cs Cs O Hg O Cs Cs O Hg O Cs Cs O Hg O Cs Cs O Hg O Cs Cs O Hg O Cs", "substrate_atoms": 105, "positions_from_the_learned_potential_A": [[-0.0, 10.51, 6.66], [-2.62, 7.88, 7.23], [-2.63, 5.25, 9.65], [-5.25, 7.88, 9.65], [-5.25, 5.25, 9.3], [-2.63, 7.88, 12.28], [-5.25, 5.25, 12.88], [-2.63, 7.88, 15.78], [-0.0, 10.5, 16.38], [-5.25, 7.88, 18.89], [-2.63, 5.25, 18.89], [-2.63, 7.88, 18.89], [-5.25, 5.25, 21.4], [-2.63, 7.88, 22.0], [-0.0, 10.5, 24.9], [-2.63, 7.88, 25.5], [-2.7, 5.23, 28.1], [-5.24, 7.8, 28.07], [-5.26, 5.26, 27.62], [-2.65, 7.86, 30.63], [-5.62, 5.5, 31.83], [-5.25, 5.25, 6.66], [-2.62, 13.13, 7.23], [-2.63, 10.5, 9.65], [-5.25, 13.13, 9.65], [-5.25, 10.5, 9.3], [-2.63, 13.13, 12.28], [-5.25, 10.5, 12.88], [-2.63, 13.13, 15.78], [-5.25, 5.25, 16.38], [-5.25, 13.13, 18.89], [-2.63, 10.5, 18.89], [-2.63, 13.13, 18.89], [-5.25, 10.5, 21.4], [-2.63, 13.13, 22.0], [-5.25, 5.25, 24.9], [-2.63, 13.13, 25.5], [-2.63, 10.51, 28.03], [-5.24, 13.21, 28.05], [-5.25, 10.5, 28.35], [-2.65, 13.17, 30.54], [-5.25, 10.54, 30.9], [-5.25, 10.51, 6.66], [-7.88, 7.88, 7.23], [-7.88, 5.25, 9.65], [0.0, 2.63, 9.65], [-10.5, 5.25, 9.3], [-7.88, 7.88, 12.28], [-10.5, 5.25, 12.88], [-7.88, 7.88, 15.78], [-5.25, 10.5, 16.38], [-0.0, 2.63, 18.89], [-7.88, 5.25, 18.89], [-7.88, 7.88, 18.89], [-10.5, 5.25, 21.4], [-7.88, 7.88, 22.0], [-5.25, 10.5, 24.9], [-7.88, 7.88, 25.5], [-7.88, 5.25, 28.02], [-0.0, 2.54, 28.02], [-10.49, 5.24, 27.6], [-7.89, 7.87, 30.5], [-5.09, 15.63, 31.78], [-0.0, 0.0, 6.66], [2.63, 7.88, 7.23], [2.62, 5.25, 9.65], [0.0, 7.88, 9.65], [0.01, 5.25, 9.3], [2.63, 7.88, 12.28], [0.0, 5.25, 12.88], [2.63, 7.88, 15.78], [5.25, 10.5, 16.38], [0.0, 7.88, 18.89], [2.63, 5.25, 18.89], [2.63, 7.88, 18.89], [0.0, 5.25, 21.4], [2.63, 7.88, 22.0], [5.25, 10.5, 24.9], [2.63, 7.88, 25.5], [-7.86, 10.5, 28.0], [-0.01, 7.87, 28.07], [0.0, 5.24, 28.34], [2.65, 7.88, 30.55], [-0.04, 5.13, 30.87], [-0.0, 5.25, 6.66], [-2.62, 2.63, 7.23], [2.62, 10.5, 9.65], [-5.25, 2.63, 9.65], [0.01, 10.5, 9.3], [-2.63, 2.63, 12.28], [0.0, 10.5, 12.88], [-2.63, 2.63, 15.78], [-0.0, 5.25, 16.38], [-5.25, 2.63, 18.89], [2.63, 10.5, 18.89], [-2.63, 2.63, 18.89], [0.0, 10.5, 21.4], [-2.63, 2.63, 22.0], [-0.0, 5.25, 24.9], [-2.63, 2.63, 25.5], [2.69, 10.51, 28.05], [-5.26, 2.71, 28.08], [0.0, 10.5, 28.36], [-2.59, 2.59, 30.53], [0.12, 10.54, 30.89], [-4.78, 8.72, 54.78], [-2.15, 7.4, 54.05], [-7.4, 10.03, 52.09], [-7.41, 10.03, 50.11], [-4.78, 8.72, 49.53], [-7.41, 10.03, 47.05], [-4.78, 8.71, 46.47], [-4.78, 8.72, 44.48], [-4.78, 8.71, 42.5], [-2.15, 7.4, 41.92], [-4.78, 8.72, 39.43], [-2.18, 7.4, 39.01], [-7.35, 10.09, 36.97], [-7.33, 10.17, 35.02], [-4.66, 8.66, 34.26], [-2.15, 13.97, 54.78], [0.48, 12.66, 54.05], [-4.78, 15.28, 52.09], [-4.78, 15.28, 50.11], [-2.15, 13.97, 49.53], [-4.78, 15.28, 47.05], [-2.16, 13.97, 46.47], [-2.16, 13.97, 44.48], [-2.16, 13.97, 42.5], [0.47, 12.65, 41.92], [-2.15, 13.97, 39.43], [0.45, 12.67, 38.92], [-4.83, 15.41, 36.25], [-4.86, 15.47, 34.22], [-2.26, 13.63, 34.31], [-3.46, 4.78, 54.78], [-0.84, 3.47, 54.05], [-6.09, 6.09, 52.09], [-6.09, 6.09, 50.11], [-3.47, 4.78, 49.53], [-6.09, 6.09, 47.05], [-3.47, 4.78, 46.47], [-3.47, 4.78, 44.48], [-3.47, 4.78, 42.5], [-0.84, 3.46, 41.92], [-3.47, 4.78, 39.43], [-0.82, 3.44, 38.93], [-5.97, 5.88, 36.25], [-5.91, 5.83, 34.23], [-3.01, 4.68, 34.17], [0.48, 6.09, 54.78], [-7.4, 10.03, 54.05], [-2.15, 7.4, 52.09], [-2.16, 7.4, 50.11], [0.47, 6.09, 49.53], [-2.15, 7.4, 47.05], [0.47, 6.09, 46.47], [0.47, 6.09, 44.48], [0.47, 6.09, 42.5], [-7.41, 10.03, 41.92], [0.47, 6.09, 39.43], [-7.39, 10.0, 38.94], [-2.17, 7.36, 37.05], [-2.16, 7.34, 35.1], [0.57, 6.35, 34.39], [-0.84, 10.03, 54.78], [1.79, 8.72, 54.05], [-3.47, 11.34, 52.09], [-3.47, 11.34, 50.11], [-0.84, 10.03, 49.53], [-3.47, 11.34, 47.05], [-0.84, 10.03, 46.47], [-0.84, 10.03, 44.48], [-0.84, 10.03, 42.5], [1.78, 8.72, 41.92], [-0.84, 10.03, 39.43], [1.8, 8.72, 38.97], [-3.59, 11.3, 37.0], [-3.66, 11.23, 35.04], [-1.05, 9.94, 34.43], [3.1, 11.34, 54.78], [-4.77, 15.28, 54.05], [0.47, 12.65, 52.09], [0.47, 12.65, 50.11], [3.1, 11.34, 49.53], [0.47, 12.65, 47.05], [3.1, 11.34, 46.47], [3.1, 11.34, 44.48], [3.1, 11.34, 42.5], [-4.78, 15.28, 41.92], [3.1, 11.34, 39.43], [-4.8, 15.32, 38.2], [0.42, 12.72, 36.95], [0.38, 12.75, 34.99], [2.8, 11.5, 34.23], [-8.71, 7.4, 54.78], [-6.09, 6.09, 54.05], [-0.84, 3.46, 52.09], [-0.84, 3.46, 50.11], [-8.72, 7.4, 49.53], [-0.84, 3.46, 47.05], [-8.72, 7.4, 46.47], [-8.72, 7.4, 44.48], [-8.72, 7.4, 42.5], [-6.09, 6.09, 41.92], [-8.72, 7.4, 39.43], [-6.05, 6.01, 38.2], [-0.73, 3.45, 36.96], [-0.63, 3.47, 35.0], [-8.55, 7.69, 34.29], [-6.09, 12.66, 54.78], [-3.46, 11.34, 54.05], [1.78, 8.72, 52.09], [1.78, 8.71, 50.11], [-6.09, 12.65, 49.53], [1.78, 8.72, 47.05], [-6.09, 12.65, 46.47], [-6.09, 12.65, 44.48], [-6.09, 12.65, 42.5], [-3.47, 11.34, 41.92], [-6.09, 12.65, 39.43], [-3.49, 11.36, 38.96], [1.77, 8.81, 37.01], [1.72, 8.9, 35.06], [-6.27, 12.67, 34.24]], "relaxed_positions_A": [[-0.0, 10.51, 6.66], [-2.62, 7.88, 7.23], [-2.63, 5.25, 9.65], [-5.25, 7.88, 9.65], [-5.25, 5.25, 9.3], [-2.63, 7.88, 12.28], [-5.25, 5.25, 12.88], [-2.63, 7.88, 15.78], [0.0, 10.5, 16.38], [-5.25, 7.88, 18.89], [-2.63, 5.25, 18.89], [-2.63, 7.88, 18.89], [-5.25, 5.25, 21.4], [-2.63, 7.88, 22.0], [0.0, 10.5, 24.9], [-2.63, 7.88, 25.5], [-2.7, 5.23, 28.09], [-5.25, 7.8, 28.05], [-5.27, 5.26, 27.61], [-2.65, 7.87, 30.63], [-5.61, 5.49, 31.8], [-5.25, 5.25, 6.66], [-2.62, 13.13, 7.23], [-2.63, 10.5, 9.65], [-5.25, 13.13, 9.65], [-5.25, 10.5, 9.3], [-2.63, 13.13, 12.28], [-5.25, 10.5, 12.88], [-2.63, 13.13, 15.78], [-5.25, 5.25, 16.38], [-5.25, 13.13, 18.89], [-2.63, 10.5, 18.89], [-2.63, 13.13, 18.89], [-5.25, 10.5, 21.4], [-2.63, 13.13, 22.0], [-5.25, 5.25, 24.9], [-2.63, 13.13, 25.5], [-2.63, 10.51, 28.02], [-5.25, 13.21, 28.04], [-5.25, 10.51, 28.34], [-2.65, 13.17, 30.55], [-5.25, 10.54, 30.87], [-5.25, 10.51, 6.66], [-7.88, 7.88, 7.23], [-7.88, 5.25, 9.65], [0.0, 2.63, 9.65], [-10.5, 5.25, 9.3], [-7.88, 7.88, 12.28], [-10.5, 5.25, 12.88], [-7.88, 7.88, 15.78], [-5.25, 10.5, 16.38], [0.0, 2.63, 18.89], [-7.88, 5.25, 18.89], [-7.88, 7.88, 18.89], [-10.5, 5.25, 21.4], [-7.88, 7.88, 22.0], [-5.25, 10.5, 24.9], [-7.88, 7.88, 25.5], [-7.88, 5.25, 28.01], [-0.0, 2.55, 28.02], [-10.49, 5.25, 27.6], [-7.89, 7.87, 30.53], [-5.1, 15.64, 31.76], [-0.0, 0.0, 6.66], [2.63, 7.88, 7.23], [2.62, 5.25, 9.65], [0.0, 7.88, 9.65], [0.01, 5.25, 9.3], [2.63, 7.88, 12.28], [0.0, 5.25, 12.88], [2.63, 7.88, 15.78], [5.25, 10.5, 16.38], [0.0, 7.88, 18.89], [2.63, 5.25, 18.89], [2.63, 7.88, 18.89], [0.0, 5.25, 21.4], [2.63, 7.88, 22.0], [5.25, 10.5, 24.9], [2.63, 7.88, 25.5], [-7.87, 10.5, 28.0], [-0.01, 7.87, 28.05], [-0.01, 5.25, 28.32], [2.64, 7.89, 30.58], [-0.04, 5.16, 30.85], [-0.0, 5.25, 6.66], [-2.62, 2.63, 7.23], [2.62, 10.5, 9.65], [-5.25, 2.63, 9.65], [0.01, 10.5, 9.3], [-2.63, 2.63, 12.28], [0.0, 10.5, 12.88], [-2.63, 2.63, 15.78], [0.0, 5.25, 16.38], [-5.25, 2.63, 18.89], [2.63, 10.5, 18.89], [-2.63, 2.63, 18.89], [0.0, 10.5, 21.4], [-2.63, 2.63, 22.0], [0.0, 5.25, 24.9], [-2.63, 2.63, 25.5], [2.69, 10.52, 28.05], [-5.25, 2.71, 28.07], [-0.0, 10.51, 28.34], [-2.6, 2.6, 30.57], [0.08, 10.55, 30.86], [-4.77, 8.72, 54.74], [-2.14, 7.4, 54.02], [-7.4, 10.03, 52.05], [-7.4, 10.03, 50.08], [-4.78, 8.71, 49.5], [-7.4, 10.03, 47.01], [-4.78, 8.71, 46.43], [-4.78, 8.71, 44.45], [-4.78, 8.71, 42.46], [-2.15, 7.4, 41.88], [-4.78, 8.71, 39.39], [-2.17, 7.4, 39.01], [-7.35, 10.07, 36.98], [-7.32, 10.14, 35.04], [-4.66, 8.66, 34.23], [-2.15, 13.97, 54.74], [0.48, 12.65, 54.02], [-4.78, 15.28, 52.05], [-4.78, 15.28, 50.08], [-2.15, 13.96, 49.5], [-4.78, 15.28, 47.01], [-2.15, 13.96, 46.43], [-2.15, 13.96, 44.45], [-2.15, 13.96, 42.46], [0.47, 12.65, 41.88], [-2.15, 13.96, 39.39], [0.46, 12.66, 38.94], [-4.84, 15.41, 36.24], [-4.86, 15.45, 34.22], [-2.25, 13.64, 34.3], [-3.46, 4.78, 54.74], [-0.83, 3.46, 54.02], [-6.09, 6.09, 52.05], [-6.09, 6.09, 50.08], [-3.46, 4.78, 49.5], [-6.09, 6.09, 47.01], [-3.47, 4.77, 46.43], [-3.46, 4.78, 44.45], [-3.46, 4.77, 42.46], [-0.84, 3.46, 41.88], [-3.46, 4.78, 39.39], [-0.82, 3.44, 38.94], [-5.97, 5.89, 36.24], [-5.92, 5.83, 34.23], [-3.03, 4.68, 34.17], [0.48, 6.09, 54.74], [-7.4, 10.03, 54.02], [-2.15, 7.4, 52.05], [-2.15, 7.4, 50.08], [0.47, 6.09, 49.5], [-2.15, 7.4, 47.01], [0.47, 6.09, 46.43], [0.47, 6.09, 44.45], [0.47, 6.09, 42.46], [-7.4, 10.03, 41.88], [0.47, 6.09, 39.39], [-7.39, 10.01, 38.95], [-2.16, 7.36, 37.04], [-2.14, 7.34, 35.1], [0.58, 6.31, 34.36], [-0.83, 10.03, 54.74], [1.79, 8.71, 54.02], [-3.46, 11.34, 52.05], [-3.46, 11.34, 50.08], [-0.84, 10.03, 49.5], [-3.46, 11.34, 47.01], [-0.84, 10.03, 46.43], [-0.84, 10.03, 44.45], [-0.84, 10.03, 42.46], [1.79, 8.71, 41.88], [-0.84, 10.03, 39.39], [1.81, 8.72, 38.97], [-3.57, 11.29, 36.99], [-3.63, 11.22, 35.04], [-1.01, 9.93, 34.4], [3.11, 11.34, 54.74], [-4.77, 15.28, 54.02], [0.48, 12.65, 52.05], [0.47, 12.65, 50.08], [3.1, 11.34, 49.5], [0.47, 12.65, 47.01], [3.1, 11.34, 46.43], [3.1, 11.34, 44.45], [3.1, 11.34, 42.46], [-4.78, 15.28, 41.88], [3.1, 11.34, 39.39], [-4.81, 15.33, 38.19], [0.43, 12.7, 36.97], [0.39, 12.73, 35.02], [2.81, 11.49, 34.22], [-8.71, 7.4, 54.74], [-6.08, 6.09, 54.02], [-0.84, 3.46, 52.05], [-0.84, 3.46, 50.08], [-8.72, 7.4, 49.5], [-0.84, 3.46, 47.01], [-8.72, 7.4, 46.43], [-8.72, 7.4, 44.45], [-8.72, 7.4, 42.46], [-6.09, 6.09, 41.88], [-8.72, 7.4, 39.39], [-6.04, 6.01, 38.19], [-0.74, 3.45, 36.97], [-0.65, 3.46, 35.02], [-8.57, 7.68, 34.28], [-6.08, 12.65, 54.74], [-3.46, 11.34, 54.02], [1.79, 8.71, 52.05], [1.79, 8.71, 50.08], [-6.09, 12.65, 49.5], [1.79, 8.71, 47.01], [-6.09, 12.65, 46.43], [-6.09, 12.65, 44.45], [-6.09, 12.65, 42.46], [-3.46, 11.34, 41.88], [-6.09, 12.65, 39.39], [-3.48, 11.35, 38.96], [1.78, 8.79, 37.01], [1.74, 8.86, 35.06], [-6.25, 12.65, 34.22]], "largest_force_eV_per_A": 0.07}, "notes_on_the_results": {"warnings": ["The crystals have begun to react or mix, and the values include that. These atoms have lost at least half of their shortest bonds to their own crystal, and are bonded to the other: 2 Ba of Ba₄Sb₂O (from O to O)."]}, "run_times": ["structure search with the learned potential PET-MAD and D3 (225 atoms): 473 s on 16 vCPUs (AMD EPYC).", "r²SCAN+rVV10 potentials and edges of a bulk crystal in our DFT code, 2 runs (5 to 7 atoms): 7 s each on 16 vCPUs (AMD EPYC).", "HSE06 band edges of a bulk crystal in our DFT code, 2 runs (5 to 7 atoms): 7 to 11 s each on 16 vCPUs (AMD EPYC).", "r²SCAN+rVV10 relaxation of a slab in our DFT code, 3 runs (105 to 225 atoms): 151 to 645 s each on 16 vCPUs (AMD EPYC).", "r²SCAN+rVV10 single point of a slab in our DFT code, 3 runs (105 to 225 atoms): 85 to 1,985 s each on 16 vCPUs (AMD EPYC, Intel Xeon)."]}